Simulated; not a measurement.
{"series": "Adsorption of trimethylsilyl compounds, Me3SiX, on bare AlN(10-10)", "what_changes": "the group X", "about": "These values are gathered from the members' own records, and the series may have further members that aren't given here. A pair of members is compared in the methods that have both. The methods disagree on it if two put it in opposite orders, each by more than any stated margin, and it's otherwise too close to tell if one is within that margin. Signs are counted likewise. A percentage is null where the mean size is within the margin. Agreement between methods doesn't show that they're right.", "quantities": [{"quantity": "adsorption energy, in eV", "methods_and_checks": ["Plane-wave PAW DFT, with one adsorbate in a periodic slab's cell. A learned potential proposed the poses, r²SCAN+rVV10 relaxed the best, and the other functionals took its lowest structure, which they relaxed again on metals and left as it was elsewhere, so another form may be lower in them. Each value is for the lowest structure found in which the adsorbate stays whole, counted from the clean slab and the free adsorbate, and is negative for binding. A member that reacted in every start, or in effect in its lowest structure, is missing. Reactions weren't searched for and no barrier was calculated, so a member with no remark on a lower product may be only metastable too. Members can also differ in their cell, as each one's coverage shows, and unlike surfaces in their slab's thickness and in how fully they're ended."], "members": [{"member": "SiHMe3", "note": "1.1 per nm²; H partly bonded to the surface's Al at 1.84 Å; the search also met a lower product of a reaction, at -2.80 eV in r²SCAN+rVV10; its class is unchecked against measurements", "r²SCAN+rVV10": -1.05, "rev-vdW-DF2": -0.93, "RPBE-D3": -0.95, "HSE06-D3": -1.25, "ωB97M-V": -1.08}, {"member": "SiMe4", "note": "1.1 per nm²; C partly bonded to the surface's Al at 2.53 Å; the search also met a lower product of a reaction, at -2.25 eV in r²SCAN+rVV10; its class is unchecked against measurements", "r²SCAN+rVV10": -0.98, "rev-vdW-DF2": -0.82, "RPBE-D3": -0.87, "HSE06-D3": -1.2, "ωB97M-V": -1.02}, {"member": "SiMe3Cl", "note": "1.1 per nm²; Cl bonded to the surface's Al at 2.42 Å; the search also met a lower product of a reaction, at -2.93 eV in r²SCAN+rVV10; its class is unchecked against measurements", "r²SCAN+rVV10": -1.05, "rev-vdW-DF2": -0.96, "RPBE-D3": -0.98, "HSE06-D3": -1.24, "ωB97M-V": -1.12}, {"member": "SiMe3(NMe2)", "note": "1.1 per nm²; N bonded to the surface's Al at 2.06 Å; the search also met a lower product of a reaction, at -3.76 eV in r²SCAN+rVV10; its class is unchecked against measurements", "r²SCAN+rVV10": -1.91, "rev-vdW-DF2": -1.73, "RPBE-D3": -1.8, "HSE06-D3": -2.13, "ωB97M-V": -2.06}, {"member": "SiMe3(NHSiMe3)", "note": "0.6 per nm²; N bonded to the surface's Al at 2.09 Å, hydrogen-bonded; the search also met a lower product of a reaction, at -3.66 eV in r²SCAN+rVV10; its class is unchecked against measurements", "r²SCAN+rVV10": -2.17, "rev-vdW-DF2": -1.9, "RPBE-D3": -1.97, "HSE06-D3": -2.57, "ωB97M-V": -2.26}], "agreement": {"margin": 0.05, "all methods": {"on_each_member's_sign": {"agree": 5, "disagree": 0}, "on_each_pair's_order": {"agree": 7, "disagree": 0, "too_close_to_tell": 3}}, "rev-vdW-DF2 against r²SCAN+rVV10": {"on_each_member's_sign": {"agree": 5, "disagree": 0}, "on_each_pair's_order": {"agree": 9, "disagree": 0, "too_close_to_tell": 1}, "mean_difference": 0.164, "mean_absolute_difference_as_percent_of_the_mean_size": 11.5, "mean_absolute_difference_in_changes_between_members_as_percent_of_their_mean_size": 13.0}, "RPBE-D3 against r²SCAN+rVV10": {"on_each_member's_sign": {"agree": 5, "disagree": 0}, "on_each_pair's_order": {"agree": 9, "disagree": 0, "too_close_to_tell": 1}, "mean_difference": 0.118, "mean_absolute_difference_as_percent_of_the_mean_size": 8.2, "mean_absolute_difference_in_changes_between_members_as_percent_of_their_mean_size": 8.3}, "HSE06-D3 against r²SCAN+rVV10": {"on_each_member's_sign": {"agree": 5, "disagree": 0}, "on_each_pair's_order": {"agree": 7, "disagree": 0, "too_close_to_tell": 3}, "mean_difference": -0.246, "mean_absolute_difference_as_percent_of_the_mean_size": 17.2, "mean_absolute_difference_in_changes_between_members_as_percent_of_their_mean_size": 13.6}, "ωB97M-V against r²SCAN+rVV10": {"on_each_member's_sign": {"agree": 5, "disagree": 0}, "on_each_pair's_order": {"agree": 9, "disagree": 0, "too_close_to_tell": 1}, "mean_difference": -0.076, "mean_absolute_difference_as_percent_of_the_mean_size": 5.3, "mean_absolute_difference_in_changes_between_members_as_percent_of_their_mean_size": 9.0}}}]}